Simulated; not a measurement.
{"series": "Ordered monolayers: R–COOH → RCOO* + ½ H₂; bare Ti(0001); 5.39 molecules per nm²", "what_changes": "the tail", "about": "These values are gathered from the members' own records, and the series may have further members that aren't given here. A pair of members is compared in the methods that have both. The methods disagree on it if two put it in opposite orders, each by more than any stated margin, and it's otherwise too close to tell if one is within that margin. Signs are counted likewise. A percentage is null where the mean size is within the margin. Agreement between methods doesn't show that they're right.", "quantities": [{"quantity": "the energy of the equation, per molecule, in eV", "methods_and_checks": ["Plane-wave PAW DFT in VASP 6.6.1, at 0 K with no vibrations. rev-vdW-DF2 relaxed the structures, and r²SCAN+rVV10, optB88-vdW and BEEF-vdW are single points on those. These calculations missed our marks against measured monolayers, as their changes of work function are off by 69 to 87%, mostly too negative, and their energies are unchecked. A second, harder search of 55 random layers found a packing over 0.1 eV lower for 3 of them, by up to 0.3 eV (16%). It moved their changes of work function, which depend strongly on the packing, by about 0.14 eV (12%) on average, and by up to 1.6 eV."], "members": [{"member": "R = butyl", "note": "A carboxylate has bent over, and binds through its carbon too, with two single C–O bonds. Its dipole is unlike the upright form's. A run with spin in rev-vdW-DF2, on the relaxations' k-points, kept 2.9 μB a cell, which the values leave out.", "rev-vdW-DF2": -4.77, "r²SCAN+rVV10": -5.23, "optB88-vdW": -5.02, "BEEF-vdW": -4.04}, {"member": "R = octyl", "note": "A carboxylate has bent over, and binds through its carbon too, with two single C–O bonds. Its dipole is unlike the upright form's. A run with spin in rev-vdW-DF2, on the relaxations' k-points, kept 2.9 μB a cell, which the values leave out.", "rev-vdW-DF2": -5.12, "r²SCAN+rVV10": -5.59, "optB88-vdW": -5.51, "BEEF-vdW": -4.26}, {"member": "R = dodecyl", "note": "A carboxylate has bent over, and binds through its carbon too, with two single C–O bonds. Its dipole is unlike the upright form's. A run with spin in rev-vdW-DF2, on the relaxations' k-points, kept 2.9 μB a cell, which the values leave out.", "rev-vdW-DF2": -5.46, "r²SCAN+rVV10": -5.96, "optB88-vdW": -6.0, "BEEF-vdW": -4.47}, {"member": "R = octadecyl", "note": "A carboxylate has bent over, and binds through its carbon too, with two single C–O bonds. Its dipole is unlike the upright form's. A run with spin in rev-vdW-DF2, on the relaxations' k-points, kept 2.9 μB a cell, which the values leave out.", "rev-vdW-DF2": -5.99, "r²SCAN+rVV10": -6.53, "optB88-vdW": -6.75, "BEEF-vdW": -4.76}], "agreement": {"margin": 0.1, "all methods": {"on_each_member's_sign": {"agree": 4, "disagree": 0}, "on_each_pair's_order": {"agree": 6, "disagree": 0}}, "r²SCAN+rVV10 against rev-vdW-DF2": {"on_each_member's_sign": {"agree": 4, "disagree": 0}, "on_each_pair's_order": {"agree": 6, "disagree": 0}, "mean_difference": -0.493, "mean_absolute_difference_as_percent_of_the_mean_size": 9.2, "mean_absolute_difference_in_changes_between_members_as_percent_of_their_mean_size": 6.7}, "optB88-vdW against rev-vdW-DF2": {"on_each_member's_sign": {"agree": 4, "disagree": 0}, "on_each_pair's_order": {"agree": 6, "disagree": 0}, "mean_difference": -0.485, "mean_absolute_difference_as_percent_of_the_mean_size": 9.1, "mean_absolute_difference_in_changes_between_members_as_percent_of_their_mean_size": 42.0}, "BEEF-vdW against rev-vdW-DF2": {"on_each_member's_sign": {"agree": 4, "disagree": 0}, "on_each_pair's_order": {"agree": 6, "disagree": 0}, "mean_difference": 0.953, "mean_absolute_difference_as_percent_of_the_mean_size": 17.9, "mean_absolute_difference_in_changes_between_members_as_percent_of_their_mean_size": 40.8}}}, {"quantity": "the change of work function, in eV", "methods_and_checks": ["Plane-wave PAW DFT in VASP 6.6.1, at 0 K with no vibrations. rev-vdW-DF2 relaxed the structures, and r²SCAN+rVV10, optB88-vdW and BEEF-vdW are single points on those. These calculations missed our marks against measured monolayers, as their changes of work function are off by 69 to 87%, mostly too negative, and their energies are unchecked. A second, harder search of 55 random layers found a packing over 0.1 eV lower for 3 of them, by up to 0.3 eV (16%). It moved their changes of work function, which depend strongly on the packing, by about 0.14 eV (12%) on average, and by up to 1.6 eV."], "members": [{"member": "R = butyl", "note": "A carboxylate has bent over, and binds through its carbon too, with two single C–O bonds. Its dipole is unlike the upright form's. A run with spin in rev-vdW-DF2, on the relaxations' k-points, kept 2.9 μB a cell, which the values leave out.", "rev-vdW-DF2": -1.43, "r²SCAN+rVV10": -1.69, "optB88-vdW": -1.35, "BEEF-vdW": -1.26}, {"member": "R = octyl", "note": "A carboxylate has bent over, and binds through its carbon too, with two single C–O bonds. Its dipole is unlike the upright form's. A run with spin in rev-vdW-DF2, on the relaxations' k-points, kept 2.9 μB a cell, which the values leave out.", "rev-vdW-DF2": -1.41, "r²SCAN+rVV10": -1.65, "optB88-vdW": -1.34, "BEEF-vdW": -1.25}, {"member": "R = dodecyl", "note": "A carboxylate has bent over, and binds through its carbon too, with two single C–O bonds. Its dipole is unlike the upright form's. A run with spin in rev-vdW-DF2, on the relaxations' k-points, kept 2.9 μB a cell, which the values leave out.", "rev-vdW-DF2": -1.42, "r²SCAN+rVV10": -1.66, "optB88-vdW": -1.35, "BEEF-vdW": -1.25}, {"member": "R = octadecyl", "note": "A carboxylate has bent over, and binds through its carbon too, with two single C–O bonds. Its dipole is unlike the upright form's. A run with spin in rev-vdW-DF2, on the relaxations' k-points, kept 2.9 μB a cell, which the values leave out.", "rev-vdW-DF2": -1.41, "r²SCAN+rVV10": -1.67, "optB88-vdW": -1.34, "BEEF-vdW": -1.25}], "agreement": {"margin": 0.3, "all methods": {"on_each_member's_sign": {"agree": 4, "disagree": 0}, "on_each_pair's_order": {"agree": 0, "disagree": 0, "too_close_to_tell": 6}}, "r²SCAN+rVV10 against rev-vdW-DF2": {"on_each_member's_sign": {"agree": 4, "disagree": 0}, "on_each_pair's_order": {"agree": 0, "disagree": 0, "too_close_to_tell": 6}, "mean_difference": -0.25, "mean_absolute_difference_as_percent_of_the_mean_size": 17.6, "mean_absolute_difference_in_changes_between_members_as_percent_of_their_mean_size": null}, "optB88-vdW against rev-vdW-DF2": {"on_each_member's_sign": {"agree": 4, "disagree": 0}, "on_each_pair's_order": {"agree": 0, "disagree": 0, "too_close_to_tell": 6}, "mean_difference": 0.0725, "mean_absolute_difference_as_percent_of_the_mean_size": 5.1, "mean_absolute_difference_in_changes_between_members_as_percent_of_their_mean_size": null}, "BEEF-vdW against rev-vdW-DF2": {"on_each_member's_sign": {"agree": 4, "disagree": 0}, "on_each_pair's_order": {"agree": 0, "disagree": 0, "too_close_to_tell": 6}, "mean_difference": 0.165, "mean_absolute_difference_as_percent_of_the_mean_size": 11.6, "mean_absolute_difference_in_changes_between_members_as_percent_of_their_mean_size": null}}}]}